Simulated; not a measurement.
{"material": "P2₁/c Bi₂O₃(010) on P6₃/mmc MoSe₂(0001)", "family": "junctions of semiconductors and insulators", "design": {"substrate": "MoSe2", "film": "Bi2O3", "fit": 1}, "method": "One abrupt interface between two stoichiometric slabs in vacuum, at 0 K, with the film strained to the substrate. Indices are on the axes of each space group's standard setting. Each crystal was relaxed beforehand in r²SCAN+rVV10 in VASP. The learned potential PET-MAD ranked its faces and endings, and with D3 chose the arrangement, and but for magnetic metals and some other magnets set the film's thinning and inner displacements and each slab's far face, which DFT holds as they are. r²SCAN+rVV10 in our DFT code (PAW, 480 eV, dipole correction) relaxed up to 6 Å on each side of the interface, and the same atoms of each slab alone, for up to three pairs of endings. The values are those of the pair with the highest work of separation less the cost of its two cuts, which is the potential's less what the bare slabs gain in DFT. Band edges are those of the unstrained bulk crystals in HSE06, plus any spin–orbit shift, lined up by the atoms' potentials in each slab's middle, and followed to the interface along any field there. The spin–orbit shifts of Bi₂O₃ are HSE06's own, on that build. They're how far the whole zone's edges move, against the mean potential, when the coupling is turned on. The spin–orbit shifts of MoSe₂ are from r²SCAN in VASP.", "check_against_measurements": {"summary": "The valence offsets were compared with published measurements on 103 pairs, whatever face was measured, and the conduction offsets on 40, many of them derived from measured gaps. They were 0.91 and 0.93 eV off (root mean square). Half of the valence offsets were within 0.38 eV, but 19 missed by over 1 eV, and the worst by 3.9 eV. Sorted afterwards, those with a face that is said to be made neutral by a partly filled plane, or with a warning of a field, did no better than predicting no change, and those with a gap of over 6 eV were about 1.2 eV off. The work and the dipole are unchecked. About a fifth of the library was added after this comparison: most of its magnets, ordered alloys and semimetals, every crystal of over 24 atoms, and those with Pr, Nd or a noble gas.", "properties": {"valence offset": {"bar": "missed, with a mean error in a change of 0.92 eV, against a bar of 0.35 and 1.76 for predicting no change", "least_change_taken_as_resolved": "0.95 eV"}, "conduction offset": {"bar": "missed, with a mean error in a change of 0.70 eV, against a bar of 0.35 and 1.42 for predicting no change", "least_change_taken_as_resolved": "0.95 eV"}}}, "warnings": ["Nothing tests how far the two crystals would react in time, or whether this interface could be grown. Other faces, endings or oxygen contents can give very different values."], "caution": "Some of these results are doubtful; see the notes after them.", "substrate": {"formula": "MoSe2", "space_group": "P6_3/mmc", "lattice_lengths_A": [3.31, 3.31, 13.126], "face": "(0001)", "cells_in_the_ending": 1, "outer_planes_before_relaxing": "Se, Mo at 1.7 Å", "on_the_relaxed_bare_face": "each element's outermost atom lies at a depth of 0.0 Å for Se and 1.7 Å for Mo", "hse06_gap_eV": 1.39, "r2scan_rvv10_gap_without_spin_orbit_coupling_eV": 1.0, "spin_orbit_coupling_included": true, "bare_ionisation_energy_eV": 5.4, "bare_electron_affinity_eV": 4.01}, "film": {"formula": "Bi2O3", "space_group": "P2_1/c", "lattice_lengths_A": [5.869, 8.058, 7.445], "face": "(010)", "cells_in_the_ending": 1, "outer_planes_before_relaxing": "BiO, BiO₂ at 1.3 Å, BiO₂ at 2.0 Å", "on_the_relaxed_bare_face": "each element's outermost atom lies at a depth of 0.0 Å for O and 0.1 Å for Bi", "note": "The lattice lengths are the unstrained crystal's, and the bare levels the strained film's.", "hse06_gap_eV": 2.94, "r2scan_rvv10_gap_without_spin_orbit_coupling_eV": 2.6, "spin_orbit_coupling_included": true, "bare_ionisation_energy_eV": 5.74, "bare_electron_affinity_eV": 2.8}, "fit": "2 cells of Bi₂O₃(010) on 8 of MoSe₂(0001), with [100] along [1-100], in 75.9 Å² and 196 atoms; the film is strained by −2.2% and −3.8% in the plane and +3.1% along its normal", "values": {"valence_offset_eV": -0.48, "conduction_offset_eV": 1.07, "work_of_separation_J_per_m2": 0.28, "shortest_distance_across_A": 3.12, "interface_dipole_eV": -0.14, "alignment": "straddling (type I), with the lower conduction edge in MoSe₂ and the higher valence edge in MoSe₂"}, "standard_errors": {}, "definitions": {"valence_offset_eV": "The film's valence edge less the substrate's.", "conduction_offset_eV": "The film's conduction edge less the substrate's.", "work_of_separation_J_per_m2": "The energy to part the interface into two relaxed slabs, with the film still strained.", "shortest_distance_across_A": "The shortest distance between an atom of the substrate and one of the film.", "interface_dipole_eV": "How far joining raises the film's levels against the substrate's, from where a common vacuum level puts them."}, "search": ["the learned potential PET-MAD, with D3's dispersion, relaxed 32 placings, and has a work of separation of 0.33 J/m² for this one", "MoSe₂ ends, before relaxing and in one cell of its face, in Se, Mo at 1.7 Å", "Bi₂O₃ ends, before relaxing and in one cell of its face, in BiO, BiO₂ at 1.3 Å, BiO₂ at 2.0 Å"], "other_endings": [], "bonding": "shortest distance across 3.12 Å (O–Se, the film's atom first); contacts within 1.17 times their covalent radii and 0.7 Å of both atoms' shortest: none", "structure": {"cell_A": [[0.0, 5.733, 0.0], [-13.24, 0.0, 0.0], [0.0, 0.0, 60.48]], "symbols": "Se Mo Se Se Mo Se Se Mo Se Se Mo Se Se Mo Se Se Mo Se Se Mo Se Se Mo Se Se Mo Se Se Mo Se Se Mo Se Se Mo Se Se Mo Se Se Mo Se Se Mo Se Se Mo Se Se Mo Se Se Mo Se Se Mo Se Se Mo Se Se Mo Se Se Mo Se Se Mo Se Se Mo Se Se Mo Se Se Mo Se Se Mo Se Se Mo Se Se Mo Se Se Mo Se Se Mo Se Se Mo Se O Bi O Bi O O Bi O Bi O O Bi O Bi O O Bi O Bi O O Bi O Bi O O Bi O Bi O O Bi O Bi O O Bi O Bi O O Bi O Bi O O Bi O Bi O O Bi O Bi O O Bi O Bi O O Bi O Bi O O Bi O Bi O O Bi O Bi O O Bi O Bi O O Bi O Bi O O Bi O Bi O O Bi O Bi O O Bi O Bi O", "substrate_atoms": 96, "positions_from_the_learned_potential_A": [[-8.27, 0.96, 7.3], [-9.93, 1.91, 8.96], [-8.27, 0.95, 10.6], [-9.93, 1.91, 13.89], [-8.27, 0.96, 15.55], [-9.93, 1.91, 17.21], [-8.27, 0.96, 20.45], [-9.93, 1.91, 22.11], [-8.27, 0.96, 23.77], [-9.92, 1.91, 27.06], [-8.27, 0.95, 28.71], [-9.93, 1.9, 30.37], [-9.93, 3.82, 7.3], [-11.58, 4.78, 8.96], [-9.93, 3.82, 10.6], [-11.58, 4.78, 13.89], [-9.93, 3.82, 15.55], [-11.58, 4.78, 17.21], [-9.93, 3.82, 20.45], [-11.58, 4.78, 22.11], [-9.93, 3.82, 23.77], [-11.57, 4.78, 27.05], [-9.92, 3.82, 28.72], [-11.59, 4.78, 30.36], [-4.96, 0.96, 7.3], [-6.62, 1.91, 8.96], [-4.96, 0.95, 10.6], [-6.62, 1.91, 13.89], [-4.96, 0.96, 15.55], [-6.62, 1.91, 17.21], [-4.96, 0.96, 20.45], [-6.62, 1.91, 22.11], [-4.96, 0.96, 23.77], [-6.62, 1.9, 27.05], [-4.96, 0.95, 28.69], [-6.61, 1.89, 30.35], [-6.62, 3.82, 7.3], [-8.27, 4.78, 8.96], [-6.62, 3.82, 10.6], [-8.27, 4.78, 13.89], [-6.62, 3.82, 15.55], [-8.27, 4.78, 17.21], [-6.62, 3.82, 20.45], [-8.27, 4.78, 22.11], [-6.62, 3.82, 23.77], [-8.27, 4.77, 27.06], [-6.62, 3.81, 28.71], [-8.26, 4.77, 30.37], [-1.65, 0.96, 7.3], [-3.31, 1.91, 8.96], [-1.65, 0.95, 10.6], [-3.31, 1.91, 13.89], [-1.66, 0.96, 15.55], [-3.31, 1.91, 17.21], [-1.66, 0.96, 20.45], [-3.31, 1.91, 22.11], [-1.66, 0.96, 23.77], [-3.31, 1.9, 27.03], [-1.66, 0.95, 28.68], [-3.31, 1.91, 30.35], [-3.31, 3.82, 7.3], [-4.96, 4.78, 8.96], [-3.31, 3.82, 10.6], [-4.96, 4.78, 13.89], [-3.31, 3.82, 15.55], [-4.96, 4.78, 17.21], [-3.31, 3.82, 20.45], [-4.96, 4.78, 22.11], [-3.31, 3.82, 23.77], [-4.97, 4.77, 27.05], [-3.3, 3.81, 28.68], [-4.94, 4.77, 30.32], [-11.58, 0.96, 7.3], [-13.24, 1.91, 8.96], [-11.58, 0.95, 10.6], [0.0, 1.91, 13.89], [-11.58, 0.96, 15.55], [0.0, 1.91, 17.21], [-11.58, 0.96, 20.45], [0.0, 1.91, 22.11], [-11.58, 0.96, 23.77], [-13.23, 1.92, 27.05], [-11.58, 0.96, 28.7], [-0.01, 1.93, 30.32], [-13.24, 3.82, 7.3], [-1.65, 4.78, 8.96], [-13.24, 3.82, 10.6], [-1.66, 4.78, 13.89], [0.0, 3.82, 15.55], [-1.66, 4.78, 17.21], [0.0, 3.82, 20.45], [-1.66, 4.78, 22.11], [0.0, 3.82, 23.77], [-1.65, 4.78, 27.03], [-0.0, 3.84, 28.69], [-1.66, 4.78, 30.34], [-8.86, 0.99, 53.18], [-7.88, 2.84, 53.08], [-9.44, 3.79, 52.07], [-11.78, 3.76, 51.95], [-0.24, 1.9, 51.75], [-7.07, 2.03, 51.27], [-8.87, 0.04, 51.3], [-11.14, 5.71, 51.27], [-12.69, 0.94, 50.05], [-11.58, 2.95, 50.01], [-8.29, 4.3, 49.02], [-9.31, 2.37, 48.92], [-7.74, 1.44, 47.73], [-12.05, 4.22, 47.76], [-10.34, 0.51, 47.64], [-10.11, 3.22, 47.13], [-8.39, 5.23, 47.01], [-12.7, 2.28, 47.03], [-11.11, 1.36, 45.84], [-12.14, 5.13, 45.71], [-8.83, 0.83, 44.91], [-7.8, 2.79, 44.78], [-9.39, 3.71, 43.58], [-11.7, 3.8, 43.61], [-0.18, 1.79, 43.49], [-7.02, 1.94, 42.98], [-8.74, 5.65, 42.86], [-11.05, 0.01, 42.89], [-12.64, 0.93, 41.69], [-11.61, 2.89, 41.56], [-8.3, 4.33, 40.75], [-9.33, 2.36, 40.63], [-7.74, 1.44, 39.43], [-12.05, 4.22, 39.45], [-10.34, 0.51, 39.34], [-10.11, 3.22, 38.82], [-8.39, 5.22, 38.72], [-12.71, 2.26, 38.78], [-11.15, 1.34, 37.55], [-12.15, 5.14, 37.45], [-8.9, 0.77, 36.46], [-7.77, 2.78, 36.42], [-9.28, 3.71, 35.15], [-11.56, 3.65, 35.16], [-0.13, 1.68, 35.26], [-6.97, 1.83, 34.73], [-8.66, 5.69, 34.52], [-10.99, 5.64, 34.41], [-12.59, 0.83, 33.43], [-11.62, 2.7, 33.28], [-2.24, 3.86, 53.18], [-1.26, 5.7, 53.08], [-2.82, 0.92, 52.07], [-5.16, 0.89, 51.95], [-6.86, 4.76, 51.75], [-0.45, 4.9, 51.27], [-2.25, 2.9, 51.3], [-4.52, 2.84, 51.27], [-6.07, 3.8, 50.05], [-4.96, 0.08, 50.01], [-1.67, 1.44, 49.02], [-2.69, 5.24, 48.92], [-1.12, 4.31, 47.73], [-5.43, 1.35, 47.76], [-3.72, 3.37, 47.64], [-3.49, 0.35, 47.13], [-1.77, 2.37, 47.01], [-6.08, 5.15, 47.03], [-4.49, 4.22, 45.84], [-5.52, 2.26, 45.71], [-2.21, 3.7, 44.91], [-1.18, 5.66, 44.78], [-2.77, 0.85, 43.58], [-5.08, 0.93, 43.61], [-6.8, 4.65, 43.49], [-0.4, 4.81, 42.98], [-2.12, 2.79, 42.86], [-4.43, 2.88, 42.89], [-6.02, 3.8, 41.69], [-4.99, 0.03, 41.56], [-1.68, 1.46, 40.75], [-2.71, 5.23, 40.63], [-1.12, 4.31, 39.43], [-5.43, 1.35, 39.45], [-3.72, 3.37, 39.34], [-3.49, 0.35, 38.82], [-1.77, 2.35, 38.72], [-6.09, 5.13, 38.77], [-4.52, 4.21, 37.55], [-5.54, 2.28, 37.45], [-2.27, 3.63, 36.46], [-1.14, 5.63, 36.43], [-2.67, 0.85, 35.17], [-4.95, 0.82, 35.19], [-6.75, 4.57, 35.26], [-0.35, 4.66, 34.74], [-2.04, 2.82, 34.52], [-4.38, 2.81, 34.43], [-5.96, 3.75, 33.43], [-5.0, 5.62, 33.31]], "relaxed_positions_A": [[-8.27, 0.96, 7.3], [-9.93, 1.91, 8.96], [-8.27, 0.95, 10.6], [-9.93, 1.91, 13.89], [-8.27, 0.96, 15.55], [-9.93, 1.91, 17.21], [-8.27, 0.96, 20.45], [-9.93, 1.91, 22.11], [-8.27, 0.96, 23.77], [-9.93, 1.91, 27.04], [-8.28, 0.94, 28.69], [-9.93, 1.9, 30.36], [-9.93, 3.82, 7.3], [-11.58, 4.78, 8.96], [-9.93, 3.82, 10.6], [-11.58, 4.78, 13.89], [-9.93, 3.82, 15.55], [-11.58, 4.78, 17.21], [-9.93, 3.82, 20.45], [-11.58, 4.78, 22.11], [-9.93, 3.82, 23.77], [-11.57, 4.78, 27.03], [-9.93, 3.81, 28.7], [-11.59, 4.77, 30.35], [-4.96, 0.96, 7.3], [-6.62, 1.91, 8.96], [-4.96, 0.95, 10.6], [-6.62, 1.91, 13.89], [-4.96, 0.96, 15.55], [-6.62, 1.91, 17.21], [-4.96, 0.96, 20.45], [-6.62, 1.91, 22.11], [-4.96, 0.96, 23.77], [-6.63, 1.9, 27.03], [-4.96, 0.95, 28.68], [-6.61, 1.89, 30.34], [-6.62, 3.82, 7.3], [-8.27, 4.78, 8.96], [-6.62, 3.82, 10.6], [-8.27, 4.78, 13.89], [-6.62, 3.82, 15.55], [-8.27, 4.78, 17.21], [-6.62, 3.82, 20.45], [-8.27, 4.78, 22.11], [-6.62, 3.82, 23.77], [-8.28, 4.76, 27.04], [-6.62, 3.81, 28.69], [-8.27, 4.76, 30.36], [-1.65, 0.96, 7.3], [-3.31, 1.91, 8.96], [-1.65, 0.95, 10.6], [-3.31, 1.91, 13.89], [-1.66, 0.96, 15.55], [-3.31, 1.91, 17.21], [-1.66, 0.96, 20.45], [-3.31, 1.91, 22.11], [-1.66, 0.96, 23.77], [-3.31, 1.9, 27.01], [-1.66, 0.95, 28.67], [-3.31, 1.91, 30.34], [-3.31, 3.82, 7.3], [-4.96, 4.78, 8.96], [-3.31, 3.82, 10.6], [-4.96, 4.78, 13.89], [-3.31, 3.82, 15.55], [-4.96, 4.78, 17.21], [-3.31, 3.82, 20.45], [-4.96, 4.78, 22.11], [-3.31, 3.82, 23.77], [-4.97, 4.77, 27.02], [-3.3, 3.81, 28.67], [-4.95, 4.77, 30.31], [-11.58, 0.96, 7.3], [-13.24, 1.91, 8.96], [-11.58, 0.95, 10.6], [0.0, 1.91, 13.89], [-11.58, 0.96, 15.55], [0.0, 1.91, 17.21], [-11.58, 0.96, 20.45], [0.0, 1.91, 22.11], [-11.58, 0.96, 23.77], [-13.23, 1.91, 27.03], [-11.58, 0.95, 28.69], [-0.02, 1.93, 30.31], [-13.24, 3.82, 7.3], [-1.65, 4.78, 8.96], [-13.24, 3.82, 10.6], [-1.66, 4.78, 13.89], [0.0, 3.82, 15.55], [-1.66, 4.78, 17.21], [0.0, 3.82, 20.45], [-1.66, 4.78, 22.11], [0.0, 3.82, 23.77], [-1.65, 4.78, 27.01], [0.0, 3.84, 28.68], [-1.66, 4.78, 30.34], [-8.89, 0.99, 53.17], [-7.91, 2.84, 53.07], [-9.47, 3.79, 52.05], [-11.81, 3.76, 51.93], [-0.26, 1.9, 51.74], [-7.1, 2.03, 51.25], [-8.9, 0.04, 51.28], [-11.17, 5.71, 51.25], [-12.72, 0.94, 50.04], [-11.61, 2.95, 49.99], [-8.32, 4.3, 49.01], [-9.34, 2.37, 48.9], [-7.77, 1.44, 47.72], [-12.08, 4.22, 47.74], [-10.37, 0.51, 47.63], [-10.14, 3.22, 47.11], [-8.42, 5.24, 47.0], [-12.73, 2.28, 47.02], [-11.13, 1.36, 45.82], [-12.17, 5.13, 45.7], [-8.86, 0.83, 44.89], [-7.82, 2.79, 44.77], [-9.42, 3.71, 43.56], [-11.72, 3.8, 43.59], [-0.21, 1.79, 43.48], [-7.05, 1.94, 42.96], [-8.77, 5.65, 42.85], [-11.08, 0.01, 42.88], [-12.67, 0.93, 41.67], [-11.64, 2.89, 41.55], [-8.33, 4.33, 40.74], [-9.36, 2.37, 40.62], [-7.77, 1.44, 39.41], [-12.08, 4.22, 39.44], [-10.37, 0.51, 39.33], [-10.14, 3.22, 38.81], [-8.42, 5.22, 38.72], [-12.72, 2.25, 38.76], [-11.17, 1.34, 37.54], [-12.17, 5.14, 37.43], [-8.88, 0.78, 36.42], [-7.78, 2.78, 36.42], [-9.26, 3.71, 35.08], [-11.54, 3.66, 35.15], [-0.12, 1.69, 35.25], [-6.93, 1.85, 34.73], [-8.65, 5.7, 34.5], [-10.98, 5.66, 34.41], [-12.59, 0.83, 33.44], [-11.65, 2.72, 33.27], [-2.27, 3.86, 53.17], [-1.29, 5.7, 53.07], [-2.85, 0.92, 52.05], [-5.19, 0.89, 51.93], [-6.88, 4.76, 51.74], [-0.48, 4.9, 51.25], [-2.28, 2.91, 51.28], [-4.55, 2.84, 51.25], [-6.1, 3.8, 50.04], [-4.99, 0.08, 49.99], [-1.7, 1.44, 49.01], [-2.72, 5.24, 48.9], [-1.15, 4.31, 47.72], [-5.46, 1.35, 47.74], [-3.75, 3.37, 47.63], [-3.52, 0.35, 47.11], [-1.8, 2.37, 47.0], [-6.11, 5.15, 47.02], [-4.51, 4.22, 45.82], [-5.55, 2.26, 45.7], [-2.24, 3.7, 44.89], [-1.2, 5.66, 44.77], [-2.8, 0.85, 43.56], [-5.1, 0.94, 43.59], [-6.83, 4.65, 43.48], [-0.43, 4.81, 42.96], [-2.15, 2.79, 42.85], [-4.46, 2.88, 42.88], [-6.05, 3.8, 41.67], [-5.02, 0.03, 41.55], [-1.71, 1.46, 40.74], [-2.74, 5.23, 40.62], [-1.15, 4.31, 39.41], [-5.46, 1.35, 39.44], [-3.75, 3.37, 39.33], [-3.52, 0.35, 38.81], [-1.8, 2.35, 38.72], [-6.1, 5.12, 38.75], [-4.55, 4.22, 37.54], [-5.57, 2.29, 37.44], [-2.25, 3.63, 36.43], [-1.15, 5.63, 36.42], [-2.64, 0.84, 35.1], [-4.93, 0.83, 35.18], [-6.74, 4.58, 35.26], [-0.31, 4.69, 34.74], [-2.02, 2.82, 34.5], [-4.36, 2.83, 34.42], [-5.96, 3.75, 33.44], [-5.02, 5.64, 33.3]], "largest_force_eV_per_A": 0.027}, "notes_on_the_results": {"warnings": ["The comparison with measurements had no search of the whole zone, and took every spin–orbit shift from r²SCAN, so it doesn't test how the edges of Bi₂O₃ are found here."]}, "run_times": ["structure search with the learned potential PET-MAD and D3 (196 atoms): 282 s on 16 vCPUs (Intel Xeon).", "r²SCAN+rVV10 potentials and edges of a bulk crystal in our DFT code, 2 runs (6 to 20 atoms): 5 to 8 s each on 16 vCPUs (AMD EPYC).", "HSE06 band edges of a bulk crystal in our DFT code (6 atoms): 9 s on 16 vCPUs (AMD EPYC).", "HSE06 band edges of a bulk crystal in our DFT code (20 atoms): 19 s on 60 vCPUs (Intel Xeon).", "r²SCAN+rVV10 relaxation of a slab in our DFT code, 3 runs (96 to 196 atoms): 152 to 1,304 s each on 16 vCPUs (AMD EPYC).", "r²SCAN+rVV10 single point of a slab in our DFT code, 3 runs (96 to 196 atoms): 72 to 421 s each on 16 vCPUs (AMD EPYC, Intel Xeon).", "HSE06 band edges of MoSe₂, at listed points and over the zone, in our DFT code (6 atoms): 13 s on 16 vCPUs (AMD EPYC).", "HSE06 band edges of Bi₂O₃, at listed points and over the zone, in our DFT code (20 atoms): 18 s on 16 vCPUs (AMD EPYC).", "HSE06 band edges of Bi₂O₃ over the zone, without and with spin–orbit coupling, each started from r²SCAN, in our DFT code (20 atoms): 169 s on 16 vCPUs (Intel Xeon)."]}